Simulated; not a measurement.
{"material": "Pm-3m TiRu(100) on Fm-3m RbBr(100)", "family": "metals on semiconductors and insulators", "design": {"substrate": "RbBr", "film": "TiRu", "fit": 1}, "method": "One abrupt interface between two stoichiometric slabs in vacuum, at 0 K, with the film strained to the substrate. Each crystal was relaxed beforehand in r²SCAN+rVV10 in VASP. The learned potential PET-MAD ranked its faces and endings, and with D3 chose the arrangement, and but for a ferromagnet set the film's thinning and inner displacements and each slab's far face, which DFT holds as they are. r²SCAN+rVV10 in our DFT code (PAW, 480 eV, dipole correction) relaxed up to 6 Å on each side of the interface, and the same atoms of each slab alone, for up to three pairs of endings. The values are those of the pair with the highest work of separation less what its two cuts cost in the potential. Band edges are those of the unstrained bulk crystals in HSE06, plus any spin–orbit shift from r²SCAN in VASP, lined up by the atoms' potentials in each slab's middle, and followed to the interface along any field there.", "check_against_measurements": {"summary": "The barriers were compared with published measurements on 249 pairs, whatever face was measured and with a pair's two barriers related by its measured gap, and were 0.45 eV off for electrons and 0.53 for holes (root mean square), with the largest misses on wide gaps. Their differences between two substrates under one metal beat predicting none, though for electrons only narrowly without the gaps of over 5 eV, but those between two metals on one substrate didn't: they were 0.44 eV off against 0.38, though 70% of those measured at 0.2 eV or more had the right sign. The works were compared with those of 62 pairs, mostly from liquid drops on ceramics or glass and then raised by 28% (the median by which the solid metals' calculated surface energies exceed their liquids' measured surface tensions), and were 0.76 J/m² too high on average, most of all on nitrides, SiC and diamond, and their differences were worse than predicting none (1.04 against 0.54 J/m²). The dipole is unchecked. Where two metals' barriers were calculated to differ by 0.65 eV or more, the measured difference was typically a third of that, so a ranking of metals is the calculation's, and may not hold in real contacts. The 25 electron barriers that were calculated at 0.6 eV or less, with 1.5 eV or more for holes, were 0.5 eV too low on average. About a fifth of the library was added after this comparison: most of its magnets, ordered alloys and semimetals, every crystal of over 24 atoms, and those with Pr, Nd or a noble gas. Eleven electron barriers with those metals, seven of them Cr's, were then 0.77 eV off, or 0.43 without Cr on BN, which was 2.2 eV too low. Three more were stopped unfinished.", "properties": {"electron barrier": {"bar": "missed, with an error in a change of substrate of 0.63 eV, against a bar of 0.40 and 1.31 for predicting no change", "least_change_taken_as_resolved": "0.65 eV"}, "hole barrier": {"bar": "missed, with an error in a change of substrate of 0.80 eV, against a bar of 0.40 and 1.71 for predicting no change", "least_change_taken_as_resolved": "0.8 eV"}}, "failed": {"a barrier's change between two metals on one substrate": "an error of 0.44 eV, against a bar of 0.40 and 0.38 for predicting no change", "work of separation": "an error in a change of 1.04 J/m², against a bar of 0.45 and 0.54 for predicting no change"}}, "known_limit": "Against measurements of liquid metals on crystals with a gap, this method's works of separation did worse than predicting no change. They are those of ideal, clean faces, and can be many times the measured ones, above all on diamond, SiC and nitrides. Where a line on other endings gives only their values, their warnings weren't printed. Such an ending may have a field, charge in its bands, next to no gap or rearranged atoms, as about half of those in a test of junctions did. Our DFT code often warns that a k-mesh, which is shifted off Γ, lacks the crystal's symmetry. For 107 bulk crystals with that warning, the HSE06 gaps were within 0.1 eV of VASP's. Its effect on the slabs is untested.", "warnings": ["Nothing tests whether the two crystals would react, or whether this interface could be grown. Other faces, endings or oxygen contents can give very different values."], "substrate": {"formula": "RbBr", "space_group": "Fm-3m", "lattice_lengths_A": [6.857, 6.857, 6.857], "face": "(100)", "cells_in_the_ending": 1, "outer_planes_before_relaxing": "RbBr, RbBr at 3.4 Å", "hse06_gap_eV": 5.36, "spin_orbit_coupling_included": true, "bare_ionisation_energy_eV": 6.38, "bare_electron_affinity_eV": 1.02}, "film": {"formula": "TiRu", "space_group": "Pm-3m", "lattice_lengths_A": [3.064, 3.064, 3.064], "face": "(100)", "cells_in_the_ending": 1, "outer_planes_before_relaxing": "Ru, Ti at 1.5 Å", "bare_work_function_eV": 3.9}, "fit": "5 cells of TiRu(100) on 2 of RbBr(100), with [02-1] along [001], in 47.0 Å² and 64 atoms; the film is strained by +0.1% and +0.1% in the plane and +0.1% along its normal", "values": {"electron_barrier_eV": 0.95, "hole_barrier_eV": 4.41, "work_of_separation_J_per_m2": 0.66, "shortest_distance_across_A": 2.91, "interface_dipole_eV": 1.92}, "standard_errors": {}, "definitions": {"electron_barrier_eV": "The substrate's conduction edge less the Fermi level.", "hole_barrier_eV": "The Fermi level less the substrate's valence edge.", "work_of_separation_J_per_m2": "The energy to part the interface into two relaxed slabs, with the film still strained.", "shortest_distance_across_A": "The shortest distance between an atom of the substrate and one of the film.", "interface_dipole_eV": "How far joining raises the film's levels against the substrate's, from where a common vacuum level puts them."}, "search": ["the learned potential PET-MAD, with D3's dispersion, relaxed 32 placings of 2 pairs of endings, and has a work of separation of 0.84 J/m² for this one", "RbBr ends, before relaxing and in one cell of its face, in RbBr, RbBr at 3.4 Å", "TiRu ends, before relaxing and in one cell of its face, in Ru, Ti at 1.5 Å"], "other_endings": ["in the same DFT with TiRu ending in Ti, Ru at 1.5 Å, which ranks 0.34 J/m² behind: electron barrier 0.71 eV, hole barrier 4.65 eV, dipole +2.35 eV and work of separation 0.32 J/m²"], "bonding": "shortest distance across 2.91 Å (Ru–Rb, the film's atom first); contacts within 1.17 times their covalent radii and 0.7 Å of both atoms' shortest: Ru–Rb 10.6 per nm² at 2.91–3.54 Å, Ru–Br 8.5 per nm² at 2.93 Å, Ti–Rb 2.1 per nm² at 3.96 Å", "structure": {"cell_A": [[4.848, 4.848, 0.0], [-4.848, 4.848, 0.0], [0.0, 0.0, 44.8]], "symbols": "Rb Br Rb Br Rb Br Rb Br Rb Br Rb Br Rb Br Rb Br Rb Br Rb Br Rb Br Rb Br Ti Ru Ti Ru Ti Ru Ti Ru Ti Ru Ti Ru Ti Ru Ti Ru Ti Ru Ti Ru Ti Ru Ti Ru Ti Ru Ti Ru Ti Ru Ti Ru Ti Ru Ti Ru Ti Ru Ti Ru", "substrate_atoms": 24, "positions_from_the_learned_potential_A": [[2.42, 2.42, 7.25], [4.85, 4.85, 7.25], [-4.84, 4.86, 10.67], [2.42, 2.42, 10.67], [2.42, 2.42, 14.11], [0.0, 0.0, 14.11], [0.0, 0.0, 17.53], [-2.42, 7.27, 17.53], [-2.42, 7.25, 20.94], [0.0, 9.68, 20.99], [0.02, 9.62, 24.34], [-2.4, 7.2, 24.7], [-2.42, 2.42, 7.25], [-0.0, 4.85, 7.25], [0.01, 4.86, 10.67], [2.42, 7.27, 10.67], [-2.42, 2.42, 14.11], [0.0, 4.85, 14.11], [0.0, 4.85, 17.53], [2.42, 7.27, 17.53], [2.43, 7.25, 20.94], [0.01, 4.82, 20.96], [0.03, 4.78, 24.26], [2.46, 7.21, 24.7], [0.99, 2.84, 37.55], [-2.89, 5.74, 36.14], [0.99, 2.84, 34.55], [-2.89, 5.75, 33.04], [0.99, 2.84, 31.47], [-2.9, 5.74, 30.02], [0.96, 2.81, 28.38], [-2.85, 5.83, 27.08], [-0.95, 6.72, 37.55], [0.02, 4.77, 36.14], [-0.95, 6.72, 34.55], [0.02, 4.78, 33.04], [-0.95, 6.72, 31.47], [0.02, 4.78, 30.04], [-0.93, 6.74, 28.39], [0.02, 4.78, 27.2], [0.02, 9.63, 37.55], [0.99, 7.68, 36.14], [0.02, 9.63, 34.55], [0.99, 7.69, 33.04], [0.02, 9.63, 31.45], [0.98, 7.69, 30.02], [0.02, 9.63, 28.28], [1.07, 7.65, 27.08], [-1.92, 3.81, 37.55], [-0.95, 1.87, 36.14], [-1.92, 3.81, 34.55], [-0.95, 1.87, 33.04], [-1.92, 3.81, 31.47], [-0.95, 1.86, 30.02], [-1.95, 3.83, 28.39], [-1.04, 1.91, 27.08], [1.96, 5.75, 37.55], [2.93, 3.81, 36.14], [1.96, 5.75, 34.55], [2.93, 3.81, 33.04], [1.96, 5.75, 31.47], [2.93, 3.81, 30.02], [1.98, 5.72, 28.39], [2.88, 3.73, 27.09]], "relaxed_positions_A": [[2.42, 2.42, 7.25], [4.85, 4.85, 7.25], [-4.84, 4.86, 10.67], [2.42, 2.42, 10.67], [2.42, 2.42, 14.11], [0.0, 0.0, 14.11], [0.0, 0.0, 17.53], [-2.42, 7.27, 17.53], [-2.42, 7.25, 21.0], [0.01, 9.67, 20.95], [0.02, 9.64, 24.34], [-2.41, 7.21, 24.55], [-2.42, 2.42, 7.25], [-0.0, 4.85, 7.25], [0.01, 4.86, 10.67], [2.42, 7.27, 10.67], [-2.42, 2.42, 14.11], [0.0, 4.85, 14.11], [0.0, 4.85, 17.53], [2.42, 7.27, 17.53], [2.43, 7.25, 21.0], [0.01, 4.82, 20.94], [0.02, 4.79, 24.28], [2.44, 7.22, 24.55], [0.99, 2.85, 37.55], [-2.89, 5.75, 36.13], [0.98, 2.85, 34.55], [-2.89, 5.76, 33.04], [0.98, 2.85, 31.46], [-2.9, 5.75, 30.02], [0.96, 2.82, 28.38], [-2.85, 5.82, 27.09], [-0.95, 6.73, 37.55], [0.02, 4.78, 36.13], [-0.95, 6.73, 34.55], [0.02, 4.79, 33.04], [-0.95, 6.73, 31.46], [0.02, 4.79, 30.04], [-0.93, 6.75, 28.38], [0.02, 4.79, 27.19], [0.02, 9.64, 37.55], [0.99, 7.69, 36.13], [0.02, 9.64, 34.55], [0.98, 7.69, 33.04], [0.02, 9.63, 31.44], [0.98, 7.7, 30.02], [0.02, 9.63, 28.3], [1.05, 7.66, 27.09], [-1.92, 3.82, 37.55], [-0.95, 1.87, 36.13], [-1.92, 3.82, 34.55], [-0.95, 1.88, 33.04], [-1.92, 3.82, 31.46], [-0.95, 1.87, 30.02], [-1.95, 3.84, 28.38], [-1.02, 1.92, 27.09], [1.96, 5.76, 37.55], [2.92, 3.81, 36.13], [1.95, 5.76, 34.55], [2.92, 3.82, 33.04], [1.95, 5.76, 31.46], [2.93, 3.82, 30.02], [1.98, 5.74, 28.38], [2.89, 3.75, 27.09]], "largest_force_eV_per_A": 0.032}, "run_times": ["structure search with the learned potential PET-MAD and D3 (64 atoms): 74 s on 16 vCPUs (AMD EPYC).", "r²SCAN+rVV10 potentials and edges of a bulk crystal in our DFT code (2 atoms): 4 s on 16 vCPUs (AMD EPYC).", "HSE06 band edges of a bulk crystal in our DFT code (2 atoms): 5 s on 16 vCPUs (AMD EPYC).", "r²SCAN+rVV10 relaxation of a slab in our DFT code, 5 runs (24 to 64 atoms): 10 to 97 s each on 16 vCPUs (AMD EPYC).", "r²SCAN+rVV10 single point of a slab in our DFT code, 5 runs (24 to 64 atoms): 17 to 130 s each on 16 vCPUs (AMD EPYC, Intel Xeon)."]}